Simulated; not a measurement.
{"formula": "BaBiO(AsO4)", "space_group": "P-1", "property": "Bader charges", "method": {"name": "r²SCAN, with Bader's analysis of the density", "program": "our DFT code", "known_error": "In our tests on over 100 crystals, our DFT code's and VASP's mean charges of an element differed by 0.01 e in the median, and by about 0.3 e at most, in perchlorates, where our DFT code's match a calculation with all the electrons."}, "notes": ["A Bader charge is not an oxidation state: in a salt it's usually smaller, and in an alloy it also counts how the atoms share the space.", "Our own script averages the atoms' charges, and gives any maximum of the density on a bond between two like atoms of a non-metal or metalloid to those atoms.", "The values leave out spin–orbit coupling.", "The remaining notes are on the crystal's structure and ground state.", "With spin–orbit coupling a gap in r²SCAN is usually too narrow, so it needn't be nearer the real one than the gap without."], "values": {"mean_charges_e": {"Ba": 1.66, "Bi": 1.94, "As": 2.79, "O": -1.28}, "mean_basin_volumes_Å3": {"Ba": 24.1, "Bi": 22.6, "As": 7.9, "O": 16.7}}, "structure": {"cell": {"a": 6.257, "b": 7.193, "c": 7.257, "alpha": 106.93, "beta": 103.16, "gamma": 108.85}, "sites": [["Ba", "2i", 0.1871, 0.3371, 0.1311], ["Bi", "2i", 0.3872, 0.9521, 0.7444], ["As", "2i", 0.1777, 0.3537, 0.6523], ["O", "2i", 0.0229, 0.6374, 0.2312], ["O", "2i", 0.0423, 0.178, 0.4032], ["O", "2i", 0.2746, 0.9672, 0.9954], ["O", "2i", 0.3414, 0.5939, 0.6507], ["O", "2i", 0.3867, 0.294, 0.7913]], "relaxed_in": "r²SCAN", "starting_structure": "a guess, made by putting other elements into another crystal's structure, and relaxing or resizing it with learned potentials"}, "ground_state": {"method": "r²SCAN", "program": "our DFT code", "energy_above_hull_meV_per_atom": 2, "magnetic_order": "none"}, "notes_on_the_results": {"notes": ["The remaining notes are on the crystal's structure and ground state.", "Without spin–orbit coupling, a wide gap in r²SCAN of an oxide of Bi is typically within about 10% of the measured edge of absorption."]}, "run_times": {"this_property": ["Our DFT code, r²SCAN single point with Bader charges (16 atoms, 150 k-points): 16 s on 16 vCPUs (AMD EPYC)."]}}